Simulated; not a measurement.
{"property": "binding of a point defect to a dislocation", "host": "Cu", "host_structure": "fcc", "dislocation": "1/2⟨110⟩ edge dislocation", "burgers_vector": "1/2⟨110⟩, 2.52 Å long", "line": "⟨112⟩", "glide_plane": "{111}", "defect": "interstitial He", "series": ["Interstitials at the 1/2⟨110⟩ edge dislocation in Cu, by defect", "Interstitial He at the dislocations of Cu, by dislocation", "Interstitial He at the 1/2⟨110⟩ edge dislocation in fcc elements, by host"], "definition": "The defect's energy in the perfect crystal less that at its best place found at the core, each over the same cell without it, so that a positive value means attraction. The defect is defined by the atoms added and removed, and may take any shape.", "cell": "A periodic cell of 744 atoms, 8.7 Å long along the line, has two straight dislocations of opposite sign. Each lies 22 Å from the nearest other, and the cell was strained to cancel its mean normal stresses across the line, which leaves shear stresses of up to 0.7 GPa. Like dislocations repeat every 39 Å on a glide plane, which makes a split or spread core narrower than a lone one. One dislocation takes the defect.", "method": "Plane-wave PAW DFT in our DFT code, at 0 K, with no vibrations or spin–orbit coupling. Every run has a cutoff of 330 eV (the middle of its fade, and below the program's default for many elements), with our DFT code's larger frozen core for Cu, and Gaussian smearing of 0.25 eV. PBEsol relaxed the structures, at its own lattice. The values in r²SCAN and RPBE are single points on those, scaled to each one's own volume. Each supercell's energy follows our DFT code's search for lower electronic states, magnetic ones included. The reference is a perfect supercell of 288 atoms with the same length along the line. Forces are under 0.02 eV/Å, with the atoms over 10 Å across the line from the defect held, on a 1×1×2 k-mesh that is shifted by a quarter step. Half-shifted meshes of 2×2×7 and 3×3×7 in the two cells, run from the same moments with no new search, change PBEsol's binding by +0.01 eV, which is added to each method's value. They also decide between places within 0.08 eV.", "search": "At the core the learned potential PET-MAD made 72 relaxations, from unlike hollows and other places and from random leaps. DFT relaxed 3 structures: the lowest of those. The perfect crystal was searched likewise, with 4 in DFT.", "known_errors": "This kind of calculation narrowly missed its check against measurements. r²SCAN gave 9 of 13 bindings within a factor of 1.5 (median error 18%), while H in Al, N in Fe, O in Ta and Ag in Al were 36 to 70% too weak. Differences between like cases had 13 of 16 signs right, but a median error of 53%, where 50% was allowed. That covers only the hosts Al, Fe, Ni, Cu, Ag, Ta and W. In a test with embedded-atom potentials, this cell bound a vacancy 16% more strongly in Al and 26% more strongly in Cu than a cell over twice as wide. In 5 DFT repeats, a line at least half as long again changed the binding by 0.015 eV (3%) on average. In 11 random cases, a search twice as wide and from another seed changed none by over 0.03 eV (3%). On nine bindings in Al, Cu, Mo and W, eight of them in smaller cells, r²SCAN in VASP differed by 0.012 eV (2%) on average, and by at most 0.035 eV (9%). On 27 in Al, Nb and Ta it differed by 0.029 eV (4%) on average, and most for Fe, whose moments differed too: by 0.12 eV (14%) in Ta, and by 0.23 eV in Nb, where our DFT code found no binding. In 58 tests of r²SCAN, PBEsol and RPBE on small cells, these settings gave forces within 0.5% of those at 600 eV with the default cores.", "binding_energy_eV": {"PBEsol": 0.91, "r²SCAN": 0.92, "RPBE": 0.91}, "agreement": "All find attraction. They span 0.01 eV, or 1% of their mean size.", "by_place": {"about": "PBEsol's binding at each unlike place that it relaxed, on the relaxations' mesh, plus the finer meshes' change of the best place's binding. So the other rows can be 0.1 eV off.", "columns": ["x from the core's middle (Å)", "y", "the clean site's volume (% over the crystal's)", "nearest atoms", "binding (eV)"], "rows": [[3.4, 1.3, 3.8, "3 Cu at 1.82–2.21 Å", 0.91], [0.6, 1.3, 3.3, "5 Cu at 1.84–2.30 Å", 0.82]]}, "structures_in_PBEsol": {"about": "Of the main states. Atoms are given in Å from the guest, with z along the line, and at the core y normal to {111}. The crystal's nearest neighbours are 2.52 Å apart. An interstitial's clean site is the six nearest atoms of the clean cell. A Löwdin charge depends on its basis, and suits only a comparison of the two places.", "clean_core": {"atoms_unlike_the_crystal's_by_common_neighbour_analysis_in_4.36_ang_of_line": {"bcc": 2, "hcp": 10, "other": 8}}, "at_the_core": {"ang_from_the_core's_middle": 3.6, "side": "away from the extra half-plane (stretched)", "clean_site's_Voronoi_volume_percent_over_the_crystal's": 3.8, "nearest_atoms": "3 Cu at 1.82–2.21 Å", "host_atoms_that_moved_over_0.3_bonds": 0, "Lowdin_charge_e": 0.06, "moment_added_to_the_cell_muB": 0.0, "atoms": ["He 0.00 0.00 0.00", "Cu 1.24 -0.08 -1.33", "Cu -0.93 -0.06 1.64", "Cu -0.74 2.05 -0.36", "Cu -2.19 -0.03 -0.85", "Cu -1.00 -2.18 0.11", "Cu 2.26 0.00 1.10", "Cu 1.43 -2.15 0.19", "Cu 0.68 1.97 1.81", "Cu 2.04 2.05 -0.38", "Cu 0.22 -2.17 -2.02", "Cu -0.63 -0.05 -3.04", "Cu 0.22 -2.16 2.30", "Cu 0.69 1.99 -2.57", "Cu 0.83 -0.04 3.35", "Cu -2.07 2.02 1.88", "Cu -3.43 -0.02 1.36", "Cu -2.16 -2.09 -2.14", "Cu -2.00 1.95 -2.52"]}, "in_the_perfect_crystal": {"nearest_atoms": "4 Cu at 1.82–1.87 Å", "host_atoms_that_moved_over_0.3_bonds": 0, "Lowdin_charge_e": 0.08, "moment_added_to_the_cell_muB": 0.0, "atoms": ["He 0.00 0.00 0.00", "Cu -0.03 1.82 0.05", "Cu 1.49 -0.67 -0.81", "Cu -1.53 -0.66 -0.80", "Cu -0.02 -0.65 1.75", "Cu -0.02 -0.56 -2.84", "Cu 1.24 1.51 -2.14", "Cu -1.29 1.51 -2.14", "Cu 2.50 1.51 0.04", "Cu 1.24 1.51 2.22", "Cu -2.55 1.51 0.04", "Cu -0.02 -2.62 -1.40", "Cu 2.51 -0.55 1.50", "Cu -1.28 1.51 2.22", "Cu 1.24 -2.62 0.78", "Cu -2.55 -0.55 1.50", "Cu -1.28 -2.62 0.78"]}}, "run_times": ["PBEsol relaxation of the host alone in the dipole's cell, with a search for lower electronic states, in our DFT code (744 atoms): 177 s on one H200.", "a search of a defect's sites and shapes, with the learned potential PET-MAD, 2 runs (288 to 744 atoms): 508 to 825 s each on 16 vCPUs (AMD EPYC).", "PBEsol relaxation of the defect in the dipole's cell, with a search for lower electronic states, in our DFT code (745 atoms): 175 s on one H100.", "PBEsol relaxation of the defect in the dipole's cell, with a search for lower electronic states, in our DFT code, 2 runs (745 atoms): 174 to 177 s each on one H200.", "PBEsol single point of the host alone in the dipole's cell, on a finer mesh, in our DFT code (744 atoms): 81 s on one H200.", "PBEsol single point of the defect in the dipole's cell, on a finer mesh, in our DFT code (745 atoms): 85 s on one H200.", "r²SCAN single point of the defect in the dipole's cell, with a search for lower electronic states, in our DFT code (745 atoms): 253 s on one H200.", "r²SCAN single point of the host alone in the dipole's cell, with a search for lower electronic states, in our DFT code (744 atoms): 252 s on one H200.", "RPBE single point of the defect in the dipole's cell, with a search for lower electronic states, in our DFT code (745 atoms): 152 s on one H200.", "RPBE single point of the host alone in the dipole's cell, with a search for lower electronic states, in our DFT code (744 atoms): 149 s on one H200.", "PBEsol relaxation of the host alone in the perfect supercell, with a search for lower electronic states, in our DFT code (288 atoms): 675 s on 16 vCPUs (AMD EPYC).", "PBEsol relaxation of the defect in the perfect supercell, with a search for lower electronic states, in our DFT code, 4 runs (289 atoms): 1,075 to 1,301 s each on 16 vCPUs (AMD EPYC, Intel Xeon).", "PBEsol single point of the host alone in the perfect supercell, on a finer mesh, in our DFT code (288 atoms): 26 s on one H200.", "PBEsol single point of the defect in the perfect supercell, on a finer mesh, in our DFT code (289 atoms): 25 s on one H200.", "PBEsol single point of the defect in the perfect supercell, on a finer mesh, in our DFT code (289 atoms): 27 s on one H100.", "r²SCAN single point of the defect in the perfect supercell, with a search for lower electronic states, in our DFT code (289 atoms): 1,843 s on 16 vCPUs (AMD EPYC).", "r²SCAN single point of the host alone in the perfect supercell, with a search for lower electronic states, in our DFT code (288 atoms): 1,146 s on 16 vCPUs (AMD EPYC).", "RPBE single point of the defect in the perfect supercell, with a search for lower electronic states, in our DFT code (289 atoms): 1,769 s on 16 vCPUs (Intel Xeon).", "RPBE single point of the host alone in the perfect supercell, with a search for lower electronic states, in our DFT code (288 atoms): 707 s on 16 vCPUs (AMD EPYC)."]}